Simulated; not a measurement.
{"formula": "ZrWB2", "space_group": "Amm2", "property": "orbital make-up of the electronic states", "method": {"name": "r²SCAN, with Löwdin's projections of the states", "program": "our DFT code", "known_error": "In our tests on 61 crystals, our DFT code and VASP agreed within 0.05 eV on a centre and 1 point on a share nine times in ten, but another choice of orbitals often changes a share by 10 to 60% of itself, and typically moves a centre by 0.1 eV, or by 0.3 for an early metal's d and 0.7 for a metal's p."}, "notes": ["Our DFT code projects the states on free atoms' orbitals, made orthogonal by Löwdin's method, and our own script averages over energy, so counts and shares are approximate.", "A shell's centre is the mean energy of the middle 80% of its filled states, over all its element's atoms, and its marks are the means around their 10% and 90% points. Its count includes its share of the bonds, so a formally empty shell has one too.", "Energies are from the Fermi level, and states are counted down to −17 eV. A shell may have gaps between its marks, so its centre is a mean and needn't be a level. Weight in a distant band can pull a mark far out, and the centre too.", "Densities of states are of both spins, and are converged to about 5%, except beside narrow peaks and in dips. Those at the Fermi level are averaged over about 0.1 eV, so beside a steep edge they take in its tail.", "The rest of the states lies in shells that aren't named, such as most elements' outer s, or in no orbital, as between the atoms. Most metals' empty p shells aren't projected on, so their neighbours' counts and shares take in part of that weight.", "These states are calculated without spin–orbit coupling, which would split W 5d."], "values": {"filled_shells": {"Zr 4d": {"electrons_per_atom": 3.0, "centre_eV": -3.24, "lower_mark_eV": -7.6, "upper_mark_eV": -1.1}, "W 5d": {"electrons_per_atom": 4.9, "centre_eV": -3.24, "lower_mark_eV": -7.1, "upper_mark_eV": -1.1}, "B 2p": {"electrons_per_atom": 2.5, "centre_eV": -4.76, "lower_mark_eV": -9.0, "upper_mark_eV": -2.2}}, "states_at_the_fermi_level_per_eV_per_atom": 0.18, "mean_states_per_eV_per_atom_in_ranges_from_the_fermi_level": {"−1.5 to 0 eV": 0.25, "−0.3 to 0 eV": 0.13, "0 to 0.3 eV": 0.23, "0 to 1.5 eV": 0.35}, "shares_at_the_fermi_level_percent": {"W 5d": 45, "Zr 4d": 38, "B 2p": 13, "the rest": 4}, "states_at_the_fermi_level_per_eV_per_atom_of_its_element": {"Zr 4d": 0.27, "W 5d": 0.32, "B 2p": 0.045}}, "structure": {"cell": {"a": 3.169, "b": 3.283, "c": 8.994}, "sites": [["Zr", "2a", 0, 0, 0], ["W", "2b", 0.5, 0, 0.2871], ["B", "2a", 0, 0, 0.7103], ["B", "2b", 0.5, 0, 0.6049]], "relaxed_in": "r²SCAN", "starting_structure": "a guess, made by putting other elements into a known structure and scaling its cell"}, "ground_state": {"method": "r²SCAN", "program": "our DFT code", "energy_above_hull_meV_per_atom": 145, "magnetic_order": "none"}, "notes_on_the_results": {"notes": ["Within 1.5 eV of the Fermi level the density of states, per eV and atom and averaged over about 0.1 eV, is highest (0.49) at the upper end of that range. Within 1.5 eV of the Fermi level it is lowest (0.12) at −0.30 eV."]}, "run_times": {"this_property": ["Our DFT code, r²SCAN single point with density of states (4 atoms, 1,584 k-points, 21×21×21 k-mesh for the density of states): 17 s on 16 vCPUs (AMD EPYC)."]}}